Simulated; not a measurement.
{"series": "The (11-20) twin boundary in WC type crystals", "what_changes": "the crystal", "about": "These values are gathered from the members' own records, and the series may have further members that aren't given here. A pair of members is compared in the methods that have both. The methods disagree on it if two put it in opposite orders, each by more than any stated margin, and it's otherwise too close to tell if one is within that margin. Signs are counted likewise. A percentage is null where the mean size is within the margin. Agreement between methods doesn't show that they're right.", "quantities": [{"quantity": "the boundary's energy, in J/m²", "methods_and_checks": ["DFT at 0 K in the DFT code, on the lowest form that a search with potentials found, but for any that was set aside. r²SCAN relaxed it, and PBEsol and RPBE are single points, scaled to their own bulk volumes. The boundary has the crystal's own composition. The parted faces keep the boundary's repeat, with no larger reconstruction, and may keep part of the boundary. A larger repeat or a further search may find a weaker cut. Our energies of conducting compounds' boundaries have no lab check, as we found no usable measurement."], "members": [{"member": "MoP", "r²SCAN": 0.952, "PBEsol": 1.074, "RPBE": 0.83}, {"member": "TaN", "r²SCAN": 0.938, "PBEsol": 0.917, "RPBE": 0.74}, {"member": "WC", "r²SCAN": 2.794, "PBEsol": 2.752, "RPBE": 2.536}], "agreement": {"margin": 0.02, "all methods": {"on_each_member's_sign": {"agree": 3, "disagree": 0}, "on_each_pair's_order": {"agree": 2, "disagree": 0, "too_close_to_tell": 1}}, "PBEsol against r²SCAN": {"on_each_member's_sign": {"agree": 3, "disagree": 0}, "on_each_pair's_order": {"agree": 2, "disagree": 0, "too_close_to_tell": 1}, "mean_difference": 0.0197, "mean_absolute_difference_as_percent_of_the_mean_size": 3.9, "mean_absolute_difference_in_changes_between_members_as_percent_of_their_mean_size": 8.8}, "RPBE against r²SCAN": {"on_each_member's_sign": {"agree": 3, "disagree": 0}, "on_each_pair's_order": {"agree": 2, "disagree": 0, "too_close_to_tell": 1}, "mean_difference": -0.193, "mean_absolute_difference_as_percent_of_the_mean_size": 12.3, "mean_absolute_difference_in_changes_between_members_as_percent_of_their_mean_size": 7.3}}}, {"quantity": "the work of separation, in J/m²", "methods_and_checks": ["DFT at 0 K in the DFT code, on the lowest form that a search with potentials found, but for any that was set aside. r²SCAN relaxed it, and PBEsol and RPBE are single points, scaled to their own bulk volumes. The boundary has the crystal's own composition. The parted faces keep the boundary's repeat, with no larger reconstruction, and may keep part of the boundary. A larger repeat or a further search may find a weaker cut. Our energies of conducting compounds' boundaries have no lab check, as we found no usable measurement."], "members": [{"member": "MoP", "r²SCAN": 4.19, "PBEsol": 4.5, "RPBE": 3.61}, {"member": "TaN", "r²SCAN": 5.83, "PBEsol": 6.02, "RPBE": 4.91}, {"member": "WC", "r²SCAN": 5.26, "PBEsol": 5.6, "RPBE": 4.49}], "agreement": {"margin": 0.04, "all methods": {"on_each_member's_sign": {"agree": 3, "disagree": 0}, "on_each_pair's_order": {"agree": 3, "disagree": 0}}, "PBEsol against r²SCAN": {"on_each_member's_sign": {"agree": 3, "disagree": 0}, "on_each_pair's_order": {"agree": 3, "disagree": 0}, "mean_difference": 0.28, "mean_absolute_difference_as_percent_of_the_mean_size": 5.5, "mean_absolute_difference_in_changes_between_members_as_percent_of_their_mean_size": 9.1}, "RPBE against r²SCAN": {"on_each_member's_sign": {"agree": 3, "disagree": 0}, "on_each_pair's_order": {"agree": 3, "disagree": 0}, "mean_difference": -0.757, "mean_absolute_difference_as_percent_of_the_mean_size": 14.9, "mean_absolute_difference_in_changes_between_members_as_percent_of_their_mean_size": 20.7}}}, {"quantity": "the excess volume, in Å³/Å²", "methods_and_checks": ["DFT at 0 K in the DFT code, on the lowest form that a search with potentials found, but for any that was set aside. r²SCAN relaxed it, and PBEsol and RPBE are single points, scaled to their own bulk volumes. The boundary has the crystal's own composition. The parted faces keep the boundary's repeat, with no larger reconstruction, and may keep part of the boundary. A larger repeat or a further search may find a weaker cut. Our energies of conducting compounds' boundaries have no lab check, as we found no usable measurement."], "members": [{"member": "MoP", "r²SCAN": 0.46}, {"member": "TaN", "r²SCAN": 0.11}, {"member": "WC", "r²SCAN": 0.08}]}]}